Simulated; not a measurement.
{"series": "Adsorption of SiMe3Cl on bare Al₂O₃", "what_changes": "its form and face", "about": "These values are gathered from the members' own records, and the series may have further members that aren't given here. A pair of members is compared in the methods that have both. The methods disagree on it if two put it in opposite orders, each by more than any stated margin, and it's otherwise too close to tell if one is within that margin. Signs are counted likewise. A percentage is null where the mean size is within the margin. Agreement between methods doesn't show that they're right.", "quantities": [{"quantity": "adsorption energy, in eV", "methods_and_checks": ["Plane-wave PAW DFT, with one adsorbate in a periodic slab's cell. A learned potential proposed the poses, r²SCAN+rVV10 relaxed the best, and the other functionals took its lowest structure, which they relaxed again on metals and left as it was elsewhere, so another form may be lower in them. Each value is for the lowest structure found in which the adsorbate stays whole, counted from the clean slab and the free adsorbate, and is negative for binding. A member that reacted in every start, or in effect in its lowest structure, is missing. Reactions weren't searched for and no barrier was calculated, so a member with no remark on a lower product may be only metastable too. Members can also differ in their cell, as each one's coverage shows, and unlike surfaces in their slab's thickness and in how fully they're ended."], "members": [{"member": "bare α-Al₂O₃(0001)", "note": "0.7 per nm²; Cl bonded to the surface's Al at 2.36 Å; the search also met a lower product of a reaction, at -2.12 eV in r²SCAN+rVV10; its class is unchecked against measurements", "r²SCAN+rVV10": -1.13, "rev-vdW-DF2": -1.01, "RPBE-D3": -1.07, "HSE06-D3": -1.31, "ωB97M-V": -1.15}, {"member": "bare α-Al₂O₃(1-102)", "note": "0.8 per nm²; Cl bonded to the surface's Al at 2.49 Å; the search also met a lower product of a reaction, at -1.63 eV in r²SCAN+rVV10; its class is unchecked against measurements", "r²SCAN+rVV10": -0.91, "rev-vdW-DF2": -0.78, "RPBE-D3": -0.83, "HSE06-D3": -1.06, "ωB97M-V": -0.99}, {"member": "bare amorphous Al₂O₃", "note": "0.9 per nm²; Cl bonded to the surface's Al at 2.43 Å; the search also met a lower product of a reaction, at -2.39 eV in r²SCAN+rVV10; its class is unchecked against measurements. ", "rev-vdW-DF2": -0.83, "RPBE-D3": -0.84, "HSE06-D3": -1.02, "ωB97M-V": -0.93}]}]}